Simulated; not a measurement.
{"material": "P-4m2 InGaSb₂(100) [zincblende (110)] on P2₁2₁2₁ GeF₂(011)", "family": "junctions of semiconductors and insulators", "design": {"substrate": "GeF2", "film": "InGaSb2", "fit": 1}, "method": "One abrupt interface between two stoichiometric slabs in vacuum, at 0 K, with the film strained to the substrate. Indices are on the axes of each space group's standard setting. Each crystal was relaxed beforehand in r²SCAN+rVV10 in VASP. The learned potential PET-MAD ranked its faces and endings, and with D3 chose the arrangement, and but for magnetic metals and some other magnets set the film's thinning and inner displacements and each slab's far face, which DFT holds as they are. r²SCAN+rVV10 in our DFT code (PAW, 480 eV, dipole correction) relaxed up to 6 Å on each side of the interface, and the same atoms of each slab alone, for up to three pairs of endings. The values are those of the pair with the highest work of separation less the cost of its two cuts, which is the potential's less what the bare slabs gain in DFT. Band edges are those of the unstrained bulk crystals in HSE06, plus any spin–orbit shift from r²SCAN in VASP, lined up by the atoms' potentials in each slab's middle, and followed to the interface along any field there.", "check_against_measurements": {"summary": "The valence offsets were compared with published measurements on 103 pairs, whatever face was measured, and the conduction offsets on 40, many of them derived from measured gaps. They were 0.91 and 0.93 eV off (root mean square). Half of the valence offsets were within 0.38 eV, but 19 missed by over 1 eV, and the worst by 3.9 eV. Sorted afterwards, those with a face that is said to be made neutral by a partly filled plane, or with a warning of a field, did no better than predicting no change, and those with a gap of over 6 eV were about 1.2 eV off. The work and the dipole are unchecked. About a fifth of the library was added after this comparison: most of its magnets, ordered alloys and semimetals, every crystal of over 24 atoms, and those with Pr, Nd or a noble gas.", "properties": {"valence offset": {"bar": "missed, with a mean error in a change of 0.92 eV, against a bar of 0.35 and 1.76 for predicting no change", "least_change_taken_as_resolved": "0.95 eV"}, "conduction offset": {"bar": "missed, with a mean error in a change of 0.70 eV, against a bar of 0.35 and 1.42 for predicting no change", "least_change_taken_as_resolved": "0.95 eV"}}}, "warnings": ["Under this face, InGaSb₂'s ordered cell has planes with unlike shares of In and Ga, where a random alloy's are alike. So its bare levels and the values belong to this ordering and ending, and needn't be the alloy's.", "InGaSb₂ is a small ordered cell, which stands for a crystal whose mixed atoms are usually disordered. Its gap and band edges may differ from a random one's by a few tenths of an eV.", "Nothing tests how far the two crystals would react in time, or whether this interface could be grown. Other faces, endings or oxygen contents can give very different values."], "caution": "Some of these results are doubtful; see the notes after them.", "substrate": {"formula": "GeF2", "space_group": "P2_12_12_1", "lattice_lengths_A": [4.41, 5.09, 7.952], "face": "(011)", "cells_in_the_ending": 1, "outer_planes_before_relaxing": "GeF, F at 0.4 Å, F₂ at 0.9 Å, Ge at 1.1 Å", "on_the_relaxed_bare_face": "each element's outermost atom lies at a depth of 0.0 Å for Ge and 0.0 Å for F", "hse06_gap_eV": 5.14, "r2scan_rvv10_gap_without_spin_orbit_coupling_eV": 4.42, "spin_orbit_coupling_included": true, "bare_ionisation_energy_eV": 7.38, "bare_electron_affinity_eV": 2.24}, "film": {"formula": "InGaSb2", "space_group": "P-4m2", "lattice_lengths_A": [4.445, 4.445, 6.388], "face": "(100)", "cells_in_the_ending": 1, "outer_planes_before_relaxing": "InSb, GaSb at 2.2 Å", "on_the_relaxed_bare_face": "each element's outermost atom lies at a depth of 0.0 Å for Sb, 0.8 Å for In and 2.4 Å for Ga", "note": "The lattice lengths are the unstrained crystal's, and the bare levels the strained film's.", "hse06_gap_eV": 0.11, "r2scan_rvv10_gap_without_spin_orbit_coupling_eV": 0.06, "spin_orbit_coupling_included": true, "bare_ionisation_energy_eV": 4.4, "bare_electron_affinity_eV": 4.29}, "fit": "3 cells of InGaSb₂(100) on 2 of GeF₂(011), with [010] along [100], in 83.3 Å² and 180 atoms; the film is strained by −0.8% and −1.5% in the plane and +0.9% along its normal", "values": {"valence_offset_eV": 2.95, "conduction_offset_eV": -2.08, "work_of_separation_J_per_m2": 0.23, "shortest_distance_across_A": 2.38, "interface_dipole_eV": -0.04, "alignment": "straddling (type I), with the lower conduction edge in InGaSb₂ and the higher valence edge in InGaSb₂"}, "standard_errors": {"work_of_separation_J_per_m2": 0.01, "valence_offset_eV": 0.06, "conduction_offset_eV": 0.06, "interface_dipole_eV": 0.02, "shortest_distance_across_A": 0.17}, "definitions": {"valence_offset_eV": "The film's valence edge less the substrate's.", "conduction_offset_eV": "The film's conduction edge less the substrate's.", "work_of_separation_J_per_m2": "The energy to part the interface into two relaxed slabs, with the film still strained.", "shortest_distance_across_A": "The shortest distance between an atom of the substrate and one of the film.", "interface_dipole_eV": "How far joining raises the film's levels against the substrate's, from where a common vacuum level puts them.", "standard_errors": "Rough allowances for tied endings, a field in a slab, charge in r²SCAN's bands or a semimetal's gap on the k-mesh. They aren't statistical, and leave out the method's own error."}, "search": ["the learned potential PET-MAD, with D3's dispersion, relaxed 32 placings of 2 pairs of endings, and has a work of separation of 0.22 J/m² for this one", "GeF₂ ends, before relaxing and in one cell of its face, in GeF, F at 0.4 Å, F₂ at 0.9 Å, Ge at 1.1 Å", "InGaSb₂ ends, before relaxing and in one cell of its face, in InSb, GaSb at 2.2 Å", "InGaSb₂'s indices are on its ordered cell's axes, and its (100) is the (110) face of its parent zincblende"], "other_endings": ["in the same DFT with InGaSb₂ ending in GaSb, InSb at 2.2 Å, which ranks 0.02 J/m² behind: valence offset +2.82 eV, conduction offset −2.21 eV, dipole +0.00 eV and work of separation 0.21 J/m², with a bare ionisation energy of 4.56 eV for InGaSb₂ and Ga–F nearest across (its joined cell's furthest atom, of F, moved 2.17 Å; less sure, for a rearranged joined cell)", "another pair of endings ties with the first, in this ranking or in the potential's alone, so its values could have come first"], "bonding": "shortest distance across 2.38 Å (In–F, the film's atom first); contacts within 1.17 times their covalent radii and 0.7 Å of both atoms' shortest: none", "structure": {"cell_A": [[4.41, 0.0, 0.0], [0.0, 18.883, 0.0], [0.0, 0.0, 57.6]], "symbols": "Ge F F F F Ge Ge F F F F Ge Ge F F F F Ge Ge F F F F Ge Ge F F F F Ge Ge F F F F Ge Ge F F F F Ge Ge F F F F Ge Ge F F F F Ge Ge F F F F Ge Ge F F F F Ge Ge F F F F Ge Ge F F F F Ge Ge F F F F Ge Ge F F F F Ge Ge F F F F Ge Ge F F F F Ge Ge F F F F Ge Ge F F F F Ge Ge F F F F Ge Ga Sb In Sb Ga Sb In Sb Ga Sb In Sb Ga Sb In Sb Ga Sb In Sb Ga Sb In Sb Ga Sb In Sb Ga Sb In Sb Ga Sb In Sb Ga Sb In Sb Ga Sb In Sb Ga Sb In Sb Ga Sb In Sb Ga Sb In Sb Ga Sb In Sb", "substrate_atoms": 120, "positions_from_the_learned_potential_A": [[1.31, 5.54, 7.08], [0.35, 3.98, 7.12], [1.91, 8.5, 7.29], [0.21, 1.14, 7.62], [4.38, 6.39, 8.01], [3.22, 2.32, 7.98], [1.01, 8.97, 8.74], [2.07, 5.08, 8.89], [2.42, 0.84, 9.16], [4.08, 2.85, 9.57], [2.61, 7.48, 9.87], [3.39, 5.87, 10.11], [1.1, 2.68, 11.22], [0.31, 1.01, 11.5], [1.89, 5.62, 11.66], [0.18, 7.77, 12.01], [4.23, 3.47, 12.29], [3.28, 9.05, 12.32], [1.08, 6.04, 13.32], [2.03, 2.18, 13.36], [2.38, 7.33, 13.63], [4.1, 0.06, 13.98], [2.52, 4.69, 14.11], [3.33, 3.0, 14.4], [1.13, 9.35, 15.53], [0.31, 7.66, 15.82], [1.89, 2.85, 15.96], [0.18, 5.02, 16.3], [4.23, 0.73, 16.57], [3.28, 6.31, 16.61], [1.08, 3.3, 17.61], [2.03, 8.88, 17.65], [2.38, 4.58, 17.92], [4.1, 6.75, 18.27], [2.52, 1.95, 18.4], [3.33, 0.26, 18.69], [1.13, 6.6, 19.82], [0.31, 4.91, 20.11], [1.89, 0.11, 20.24], [0.18, 2.28, 20.59], [4.23, 7.42, 20.86], [3.28, 3.56, 20.9], [1.08, 0.55, 21.9], [2.03, 6.13, 21.94], [2.36, 1.8, 22.24], [4.05, 4.0, 22.54], [2.51, 8.58, 22.72], [3.37, 6.92, 22.93], [1.16, 3.77, 24.13], [0.38, 2.2, 24.51], [2.06, 6.75, 24.83], [0.4, 8.7, 25.28], [4.18, 4.66, 25.23], [3.37, 0.53, 26.42], [1.26, 7.25, 26.43], [1.94, 3.65, 26.22], [2.64, 8.51, 26.76], [4.0, 0.38, 28.18], [3.13, 5.7, 27.41], [3.58, 3.97, 27.02], [1.31, 14.98, 7.08], [0.35, 13.42, 7.12], [1.91, 17.94, 7.29], [0.21, 10.58, 7.62], [4.38, 15.83, 8.01], [3.22, 11.76, 7.98], [1.01, 18.41, 8.74], [2.07, 14.52, 8.89], [2.42, 10.28, 9.16], [4.08, 12.29, 9.57], [2.61, 16.92, 9.87], [3.39, 15.31, 10.11], [1.1, 12.12, 11.22], [0.31, 10.45, 11.5], [1.89, 15.06, 11.66], [0.18, 17.21, 12.01], [4.23, 12.91, 12.29], [3.28, 18.5, 12.32], [1.08, 15.48, 13.32], [2.03, 11.62, 13.36], [2.38, 16.77, 13.63], [4.1, 9.5, 13.98], [2.52, 14.13, 14.11], [3.33, 12.44, 14.4], [1.13, 18.79, 15.53], [0.31, 17.1, 15.82], [1.89, 12.29, 15.96], [0.18, 14.46, 16.3], [4.23, 10.17, 16.57], [3.28, 15.75, 16.61], [1.08, 12.74, 17.61], [2.03, 18.32, 17.65], [2.38, 14.03, 17.92], [4.1, 16.19, 18.27], [2.52, 11.39, 18.4], [3.33, 9.7, 18.69], [1.13, 16.04, 19.82], [0.31, 14.35, 20.11], [1.89, 9.55, 20.24], [0.18, 11.72, 20.59], [4.23, 16.87, 20.86], [3.28, 13.01, 20.9], [1.08, 9.99, 21.9], [2.03, 15.58, 21.94], [2.39, 11.27, 22.2], [4.15, 13.41, 22.59], [2.51, 18.04, 22.76], [3.3, 16.39, 23.0], [1.19, 13.1, 24.03], [0.5, 11.44, 24.22], [1.83, 16.18, 24.62], [0.41, 18.53, 25.75], [4.29, 13.7, 25.39], [3.34, 9.98, 25.49], [1.19, 16.38, 26.38], [2.15, 12.45, 26.33], [2.65, 17.55, 26.72], [4.2, 10.72, 26.87], [2.55, 14.91, 26.87], [3.51, 13.29, 27.15], [1.61, 14.88, 49.64], [3.82, 13.69, 50.52], [3.82, 12.26, 48.05], [1.62, 16.82, 47.88], [1.62, 15.32, 45.7], [3.82, 13.84, 45.7], [3.82, 12.18, 43.46], [1.62, 16.77, 43.46], [1.62, 15.32, 41.21], [3.82, 13.84, 41.21], [3.82, 12.18, 38.97], [1.62, 16.77, 38.97], [1.62, 15.32, 36.73], [3.82, 13.84, 36.73], [3.83, 12.18, 34.49], [1.61, 16.77, 34.5], [1.61, 15.4, 32.2], [3.82, 13.89, 32.28], [3.84, 11.75, 30.49], [1.61, 16.53, 29.84], [1.61, 2.29, 49.64], [3.82, 1.1, 50.52], [3.82, 18.55, 48.05], [1.62, 4.23, 47.88], [1.62, 2.73, 45.7], [3.82, 1.25, 45.7], [3.82, 18.47, 43.46], [1.62, 4.18, 43.46], [1.62, 2.73, 41.21], [3.82, 1.25, 41.21], [3.82, 18.47, 38.97], [1.62, 4.18, 38.97], [1.62, 2.73, 36.73], [3.82, 1.25, 36.73], [3.82, 18.48, 34.46], [1.62, 4.16, 34.49], [1.6, 2.74, 32.22], [3.81, 1.25, 32.2], [3.82, 18.15, 30.21], [1.59, 3.97, 29.89], [1.61, 8.58, 49.64], [3.82, 7.4, 50.52], [3.82, 5.96, 48.05], [1.62, 10.52, 47.88], [1.62, 9.02, 45.7], [3.82, 7.54, 45.7], [3.82, 5.88, 43.46], [1.62, 10.47, 43.46], [1.62, 9.02, 41.21], [3.82, 7.54, 41.21], [3.82, 5.88, 38.97], [1.62, 10.47, 38.97], [1.62, 9.02, 36.73], [3.82, 7.54, 36.73], [3.83, 5.89, 34.48], [1.62, 10.47, 34.49], [1.65, 9.14, 32.16], [3.85, 7.64, 32.28], [3.79, 5.5, 30.54], [1.63, 10.26, 29.76]], "relaxed_positions_A": [[1.31, 5.54, 7.08], [0.35, 3.98, 7.12], [1.91, 8.5, 7.29], [0.21, 1.14, 7.62], [4.38, 6.39, 8.01], [3.22, 2.32, 7.98], [1.01, 8.97, 8.74], [2.07, 5.08, 8.89], [2.42, 0.84, 9.16], [4.08, 2.85, 9.57], [2.61, 7.48, 9.87], [3.39, 5.87, 10.11], [1.1, 2.68, 11.22], [0.31, 1.01, 11.5], [1.89, 5.62, 11.66], [0.18, 7.77, 12.01], [4.23, 3.47, 12.29], [3.28, 9.05, 12.32], [1.08, 6.04, 13.32], [2.03, 2.18, 13.36], [2.38, 7.33, 13.63], [4.1, 0.06, 13.98], [2.52, 4.69, 14.11], [3.33, 3.0, 14.4], [1.13, 9.35, 15.53], [0.31, 7.66, 15.82], [1.89, 2.85, 15.96], [0.18, 5.02, 16.3], [4.23, 0.73, 16.57], [3.28, 6.31, 16.61], [1.08, 3.3, 17.61], [2.03, 8.88, 17.65], [2.38, 4.58, 17.92], [4.1, 6.75, 18.27], [2.52, 1.95, 18.4], [3.33, 0.26, 18.69], [1.13, 6.6, 19.82], [0.31, 4.91, 20.11], [1.89, 0.11, 20.24], [0.18, 2.28, 20.59], [4.23, 7.42, 20.86], [3.28, 3.56, 20.9], [1.08, 0.55, 21.9], [2.03, 6.13, 21.94], [2.38, 1.81, 22.21], [4.05, 4.0, 22.53], [2.51, 8.6, 22.69], [3.35, 6.94, 22.94], [1.18, 3.8, 24.1], [0.4, 2.22, 24.47], [2.02, 6.79, 24.75], [0.45, 8.81, 25.19], [4.2, 4.68, 25.14], [3.39, 0.56, 26.22], [1.29, 7.33, 26.38], [1.92, 3.68, 26.12], [2.71, 8.55, 26.64], [4.1, 0.47, 27.93], [3.07, 5.82, 27.2], [3.54, 4.05, 26.97], [1.31, 14.98, 7.08], [0.35, 13.42, 7.12], [1.91, 17.94, 7.29], [0.21, 10.58, 7.62], [4.38, 15.83, 8.01], [3.22, 11.76, 7.98], [1.01, 18.41, 8.74], [2.07, 14.52, 8.89], [2.42, 10.28, 9.16], [4.08, 12.29, 9.57], [2.61, 16.92, 9.87], [3.39, 15.31, 10.11], [1.1, 12.12, 11.22], [0.31, 10.45, 11.5], [1.89, 15.06, 11.66], [0.18, 17.21, 12.01], [4.23, 12.91, 12.29], [3.28, 18.5, 12.32], [1.08, 15.48, 13.32], [2.03, 11.62, 13.36], [2.38, 16.77, 13.63], [4.1, 9.5, 13.98], [2.52, 14.13, 14.11], [3.33, 12.44, 14.4], [1.13, 18.79, 15.53], [0.31, 17.1, 15.82], [1.89, 12.29, 15.96], [0.18, 14.46, 16.3], [4.23, 10.17, 16.57], [3.28, 15.75, 16.61], [1.08, 12.74, 17.61], [2.03, 18.32, 17.65], [2.38, 14.03, 17.92], [4.1, 16.19, 18.27], [2.52, 11.39, 18.4], [3.33, 9.7, 18.69], [1.13, 16.04, 19.82], [0.31, 14.35, 20.11], [1.89, 9.55, 20.24], [0.18, 11.72, 20.59], [4.23, 16.87, 20.86], [3.28, 13.01, 20.9], [1.08, 9.99, 21.9], [2.03, 15.58, 21.94], [2.41, 11.27, 22.15], [4.12, 13.42, 22.57], [2.51, 18.07, 22.75], [3.27, 16.4, 23.04], [1.19, 13.13, 24.03], [0.5, 11.46, 24.17], [1.78, 16.2, 24.55], [0.39, 18.49, 25.53], [4.26, 13.68, 25.34], [3.36, 10.04, 25.37], [1.15, 16.44, 26.34], [2.06, 12.48, 26.23], [2.62, 17.6, 26.59], [4.13, 10.83, 26.8], [2.54, 14.94, 26.78], [3.43, 13.3, 27.1], [1.61, 14.92, 49.46], [3.82, 13.74, 50.33], [3.82, 12.3, 47.87], [1.62, 16.87, 47.69], [1.61, 15.37, 45.51], [3.82, 13.89, 45.51], [3.82, 12.22, 43.27], [1.62, 16.81, 43.27], [1.61, 15.37, 41.03], [3.82, 13.89, 41.03], [3.82, 12.22, 38.79], [1.62, 16.81, 38.78], [1.61, 15.37, 36.54], [3.82, 13.89, 36.54], [3.83, 12.24, 34.29], [1.61, 16.81, 34.3], [1.6, 15.42, 32.01], [3.81, 13.92, 32.03], [3.83, 11.8, 30.23], [1.61, 16.59, 29.64], [1.61, 2.34, 49.46], [3.82, 1.15, 50.33], [3.82, 18.6, 47.87], [1.62, 4.28, 47.69], [1.61, 2.78, 45.51], [3.82, 1.3, 45.51], [3.82, 18.52, 43.27], [1.62, 4.23, 43.27], [1.61, 2.78, 41.03], [3.82, 1.3, 41.03], [3.82, 18.52, 38.79], [1.62, 4.23, 38.78], [1.61, 2.78, 36.54], [3.82, 1.3, 36.54], [3.82, 18.52, 34.28], [1.62, 4.23, 34.3], [1.61, 2.79, 32.06], [3.81, 1.3, 32.01], [3.83, 18.23, 30.01], [1.62, 4.0, 29.69], [1.61, 8.63, 49.46], [3.82, 7.44, 50.33], [3.82, 6.01, 47.87], [1.62, 10.57, 47.69], [1.61, 9.07, 45.51], [3.82, 7.59, 45.51], [3.82, 5.93, 43.27], [1.62, 10.52, 43.27], [1.61, 9.07, 41.03], [3.82, 7.59, 41.03], [3.82, 5.93, 38.79], [1.62, 10.52, 38.78], [1.61, 9.07, 36.54], [3.82, 7.59, 36.54], [3.82, 5.94, 34.29], [1.62, 10.53, 34.3], [1.64, 9.19, 31.99], [3.85, 7.69, 32.08], [3.81, 5.57, 30.32], [1.62, 10.26, 29.55]], "largest_force_eV_per_A": 0.245}, "notes_on_the_results": {"warnings": ["r²SCAN inverts InGaSb₂'s bands, at least with spin–orbit coupling, so its shifts are those of its p and s levels at Γ, which were told apart once beforehand. Its edges are less sure for that.", "The joined cell has rearranged, moving an atom of F in GeF₂ by 1.3 Å, and another search could end elsewhere."]}, "run_times": ["structure search with the learned potential PET-MAD and D3 (180 atoms): 548 s on 16 vCPUs (AMD EPYC).", "r²SCAN+rVV10 potentials and edges of a bulk crystal in our DFT code, 2 runs (4 to 12 atoms): 4 to 6 s each on 16 vCPUs (AMD EPYC).", "HSE06 band edges of a bulk crystal in our DFT code, 2 runs (4 to 12 atoms): 6 to 11 s each on 16 vCPUs (AMD EPYC).", "r²SCAN+rVV10 relaxation of a slab in our DFT code, 5 runs (60 to 180 atoms): 98 to 3,112 s each on 16 vCPUs (AMD EPYC, Intel Xeon).", "r²SCAN+rVV10 single point of a slab in our DFT code, 2 runs (180 atoms): 256 to 320 s each on 60 vCPUs (Intel Xeon).", "r²SCAN+rVV10 single point of a slab in our DFT code, 3 runs (60 to 120 atoms): 66 to 163 s each on 16 vCPUs (Intel Xeon)."]}